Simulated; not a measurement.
{"property": "segregation of a dopant, solute or vacancy to a planar fault", "host": "GaAs", "host_structure": "zinc-blende", "fault": "antiphase boundary on (1 1 0)", "guest": "C on a site of Ga, at a charge of +1", "series": ["Guests on sites of Ga at the antiphase boundary on (1 1 0) in zinc-blende GaAs"], "definition": "A segregation energy is that of the cell with the guest at a site, less that with it at the reference, 9.1 Å from the fault's middle. A negative one means that the fault binds the guest. The two elements change places across the boundary, so that as built like atoms bond, as many of each. As the clean fault relaxed, its two sides moved 0.3 Å sideways from the ideal structure's. The cell has a uniform background of opposite charge, and no free carriers. The record is for this charge alone, which needn't be the stable one.", "method": "r²SCAN in VASP 6.6.1, with plane waves and PAW, in a fixed periodic cell of 216 sites, in which the faults lie 18 Å apart and the guest 11.3 Å from its images. The learned potential PET-MAD, which knows no charge, relaxed 20 starts, with the guest or its neighbours pushed off each site. r²SCAN relaxed every atom, from each ideal site, shaken and without symmetry. It took the PAW files As, Ga and C, and our own optimiser moved the atoms. Any Bader charges are critic2's, on VASP's grid, and any moments are within the PAW spheres. The plane waves had a cutoff of 500 eV, with Gaussian smearing of 0.01 eV, and energies are taken to zero width. The k-mesh was 2×2×1, shifted off Γ. Each final structure was run with and without spin, unless it had closed shells and a gap of over 0.4 eV, and the lower state kept. HSE06 and PBEsol repeated the main sites as single points on r²SCAN's structures, at 500 and 500 eV. The structures were scaled by 1.002 for PBEsol, which brings the pure host to that functional's own volume. HSE06 began from r²SCAN's spin, at the one k-point (¼, ¼, ¼) and with a coarser grid for the orbitals, and its energies add r²SCAN's change from those to its own mesh and grid. There is no spin–orbit coupling, and no vibration or temperature. Neighbours are listed out to 3.00 Å, or to 1.22 times the nearest one's distance if that is more. The clean fault's and the perfect crystal's values are from smaller cells, with their own meshes and cutoffs. VASP's warning BRMIX is harmless where it comes from starting a charged cell with neutral atoms' densities.", "known_errors": "No segregation energy has been checked against a measurement. Wider or longer cells moved ten guests' energies by 0.003 eV (3%) on average, and at most by 0.019. A search with about three times the starts, and harder shakes, changed one of 32 cases drawn at random by over 0.01 eV: an interstitial H, by 0.08. None of those guests had a lone pair. Any checks and tests that are quoted were made in another program, our DFT code, on like cells. On 33 cases in semiconductors, the two programs' segregation energies differed on average by 0.005 eV (2%) in r²SCAN and 0.004 (2%) in HSE06, and at most by 0.04 of 1.5 eV.", "doubts": ["Some of these results are doubtful; see the notes after them."], "segregation_energy_on_the_site_nearest_the_fault's_middle_eV": {"r2SCAN": -0.837, "HSE06": -0.822, "PBEsol": -0.693}, "agreement": "The methods agree on the sign. They span 0.144, or 18% of their mean size.", "sites": [{"height_ang": -0.95, "segregation_energy_eV": {"r2SCAN": -0.837, "HSE06": -0.822, "PBEsol": -0.693}, "r2SCAN": {"without_the_guest": {"neighbours_ang": "1 Ga at 2.415, 1 As at 2.460, 2 As at 2.480"}, "neighbours_ang": "1 As at 2.099, 2 As at 2.111, 1 Ga at 2.143", "move_off_the_site_ang": 0.06, "bader_charge_e": -0.9, "gap_on_a_mesh_that_misses_the_band_edges_eV": 0.81}}, {"height_ang": -3.02, "segregation_energy_eV": {"r2SCAN": 0.076, "HSE06": 0.101, "PBEsol": 0.088}, "r2SCAN": {"without_the_guest": {"neighbours_ang": "2 As at 2.452, 1 As at 2.465, 1 As at 2.487"}, "neighbours_ang": "3 As at 2.116, 1 As at 2.146", "move_off_the_site_ang": 0.02, "bader_charge_e": -0.8, "gap_on_a_mesh_that_misses_the_band_edges_eV": 0.64}}, {"height_ang": -5.05, "segregation_energy_eV": {"r2SCAN": -0.09}, "r2SCAN": {"without_the_guest": {"neighbours_ang": "1 As at 2.446, 1 As at 2.451, 2 As at 2.456"}, "neighbours_ang": "2 As at 2.102, 2 As at 2.123", "move_off_the_site_ang": 0.01, "bader_charge_e": -0.8, "gap_on_a_mesh_that_misses_the_band_edges_eV": 0.74}}, {"height_ang": -7.03, "segregation_energy_eV": {"r2SCAN": 0.079}, "r2SCAN": {"without_the_guest": {"neighbours_ang": "2 As at 2.455, 2 As at 2.462"}, "neighbours_ang": "2 As at 2.113, 2 As at 2.123", "move_off_the_site_ang": 0.01, "bader_charge_e": -0.8, "gap_on_a_mesh_that_misses_the_band_edges_eV": 0.69}}, {"height_ang": 9.05, "role": "the reference", "stands_at_eV": 0.0, "r2SCAN": {"without_the_guest": {"neighbours_ang": "4 As at 2.454"}, "neighbours_ang": "2 As at 2.106, 2 As at 2.125", "move_off_the_site_ang": 0.02, "bader_charge_e": -0.8, "gap_on_a_mesh_that_misses_the_band_edges_eV": 0.77}}], "clean_fault_r2SCAN": {"energy_mJ_per_m2": 497, "expansion_along_the_normal_ang": 0.044, "volume_for_each_site_ang3": 22.86}, "perfect_crystal_r2SCAN": {"space_group": "F-43m (216)", "unstrained_cell_to_which_the_indices_refer": {"a_ang": 5.672, "b_ang": 5.672, "c_ang": 5.672, "alpha": 90.0, "beta": 90.0, "gamma": 90.0}, "bulk_modulus_at_fixed_shape_and_sites_GPa": 74, "unstrained_gap_on_its_own_denser_mesh_eV": 0.98}, "structures_r2SCAN": {"about": "The atoms are those nearest the guest, in Å from it, with z along the fault's normal.", "cell_ang": [[0.0, 11.344, 0.0], [-12.032, 0.0, 0.0], [0.0, 0.0, 36.183]], "at_a_height_of_-0.95_ang": ["C 0.000 0.000 0.000", "As 0.000 -1.160 -1.749", "As 1.748 1.181 -0.069", "As -1.748 1.180 -0.069", "Ga 0.000 -1.328 1.682", "As 1.946 2.578 1.979", "As -1.946 2.577 1.979", "Ga 2.006 -2.698 -1.950", "Ga -2.007 -2.698 -1.950", "As 0.000 -0.247 3.917", "Ga 0.000 0.096 -3.955", "Ga 3.987 -0.127 0.043", "Ga -3.988 -0.127 0.043", "Ga 1.927 2.848 -2.024", "Ga -1.928 2.848 -2.024", "As 1.945 -2.915 1.963", "As -1.945 -2.914 1.963", "Ga 0.000 4.111 1.924"], "at_the_reference": ["C 0.000 0.000 0.000", "As 0.000 1.210 -1.723", "As 0.000 1.211 1.723", "As -1.738 -1.223 0.000", "As 1.738 -1.223 0.000", "Ga 0.000 -0.050 -3.912", "Ga 0.000 -0.049 3.912", "Ga 1.991 2.765 -1.932", "Ga -1.991 2.764 1.932", "Ga 1.991 2.764 1.932", "Ga -1.991 2.765 -1.932", "Ga 1.931 -2.773 -1.998", "Ga 1.931 -2.772 2.000", "Ga -1.931 -2.773 -1.998", "Ga -1.931 -2.772 1.999", "Ga 3.967 0.045 0.001", "Ga -3.967 0.045 0.000"]}, "notes_on_the_results": {"doubts": ["The two farthest sites differ by 0.079 eV, or 9% of the largest energy near the fault, so the reference is that uncertain."]}, "run_times": ["r²SCAN relaxation of the perfect crystal, in VASP (2 atoms): 119 s on 16 vCPUs (AMD EPYC).", "a search of a boundary's structures on the learned potential PET-MAD (36 atoms): 44 s on 16 vCPUs (AMD EPYC).", "r²SCAN relaxation of a fault, with single points of it and of the perfect crystal, in VASP (36 atoms): 2,932 s on 32 vCPUs (AMD EPYC).", "a search of a guest's sites and forms on the learned potential PET-MAD (216 atoms): 77 s on 16 vCPUs (Intel Xeon).", "r²SCAN runs of the wide cell without a guest, in VASP, 2 runs (216 atoms): 775 to 3,442 s each on 32 vCPUs (AMD EPYC, Intel Xeon).", "r²SCAN relaxation and single point of a guest at one site, in VASP, 5 runs (216 atoms): 3,170 to 7,070 s each on 32 vCPUs (AMD EPYC).", "HSE06 single points on r²SCAN's structures, in VASP, 3 runs (216 atoms): 4,913 to 6,533 s each on 32 vCPUs (AMD EPYC).", "PBEsol search for the perfect crystal's volume, in VASP (2 atoms): 22 s on 16 vCPUs (Intel Xeon).", "PBEsol single points on r²SCAN's structures, in VASP, 3 runs (216 atoms): 442 to 699 s each on 32 vCPUs (AMD EPYC)."]}